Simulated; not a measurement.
{"material": "P6₃/mmc Nb₂AlC(0001) on I4₁/a BaWO₄(101)", "family": "metals on semiconductors and insulators", "design": {"substrate": "BaWO4", "film": "Nb2AlC", "fit": 1}, "method": "One abrupt interface between two stoichiometric slabs in vacuum, at 0 K, with the film strained to the substrate. Indices are on the axes of each space group's standard setting. Each crystal was relaxed beforehand in r²SCAN+rVV10 in VASP. The learned potential PET-MAD ranked its faces and endings, and with D3 chose the arrangement, and but for magnetic metals and some other magnets set the film's thinning and inner displacements and each slab's far face, which DFT holds as they are. r²SCAN+rVV10 in our DFT code (PAW, 480 eV, dipole correction) relaxed up to 6 Å on each side of the interface, and the same atoms of each slab alone, for up to three pairs of endings. The values are those of the pair with the highest work of separation less the cost of its two cuts, which is the potential's less what the bare slabs gain in DFT. Band edges are those of the unstrained bulk crystals in HSE06, plus any spin–orbit shift from r²SCAN in VASP, lined up by the atoms' potentials in each slab's middle, and followed to the interface along any field there.", "check_against_measurements": {"summary": "The barriers were compared with published measurements on 249 pairs, whatever face was measured and with a pair's two barriers related by its measured gap, and were 0.45 eV off for electrons and 0.53 for holes (root mean square), with the largest misses on wide gaps. Their differences between two substrates under one metal beat predicting none, though for electrons only narrowly without the gaps of over 5 eV, but those between two metals on one substrate didn't: they were 0.44 eV off against 0.38, though 70% of those measured at 0.2 eV or more had the right sign. The works were compared with those of 62 pairs, mostly from liquid drops on ceramics or glass and then raised by 28% (the median by which the solid metals' calculated surface energies exceed their liquids' measured surface tensions), and were 0.76 J/m² too high on average, most of all on nitrides, SiC and diamond, and their differences were worse than predicting none (1.04 against 0.54 J/m²). The dipole is unchecked. Where two metals' barriers were calculated to differ by 0.65 eV or more, the measured difference was typically a third of that, so a ranking of metals is the calculation's, and may not hold in real contacts. The 25 electron barriers that were calculated at 0.6 eV or less, with 1.5 eV or more for holes, were 0.5 eV too low on average. About a fifth of the library was added after this comparison: most of its magnets, ordered alloys and semimetals, every crystal of over 24 atoms, and those with Pr, Nd or a noble gas. Eleven electron barriers with those metals, seven of them Cr's, were then 0.77 eV off, or 0.43 without Cr on BN, which was 2.2 eV too low. Three more were stopped unfinished.", "properties": {"electron barrier": {"bar": "missed, with an error in a change of substrate of 0.63 eV, against a bar of 0.40 and 1.31 for predicting no change", "least_change_taken_as_resolved": "0.65 eV"}, "hole barrier": {"bar": "missed, with an error in a change of substrate of 0.80 eV, against a bar of 0.40 and 1.71 for predicting no change", "least_change_taken_as_resolved": "0.8 eV"}}, "failed": {"a barrier's change between two metals on one substrate": "an error of 0.44 eV, against a bar of 0.40 and 0.38 for predicting no change", "work of separation": "an error in a change of 1.04 J/m², against a bar of 0.45 and 0.54 for predicting no change"}}, "known_limit": "Against measurements of liquid metals on crystals with a gap, this method's works of separation did worse than predicting no change. They are those of ideal, clean faces, and can be many times the measured ones, above all on diamond, SiC and nitrides. Our DFT code often warns that a k-mesh, which is shifted off Γ, lacks the crystal's symmetry. For 107 bulk crystals with that warning, the HSE06 gaps were within 0.1 eV of VASP's. Its effect on the slabs is untested.", "warnings": ["Nothing tests how far the two crystals would react in time, or whether this interface could be grown. Other faces, endings or oxygen contents can give very different values."], "caution": "Some of these results are doubtful; see the notes after them.", "substrate": {"formula": "BaWO4", "space_group": "I4_1/a", "lattice_lengths_A": [5.609, 5.609, 12.56], "face": "(101)", "cells_in_the_ending": 1, "outer_planes_before_relaxing": "BaO, O at 0.5 Å, O at 1.0 Å, WO at 1.4 Å", "on_the_relaxed_bare_face": "each element's outermost atom lies at a depth of 0.0 Å for O, 0.1 Å for Ba and 1.1 Å for W", "hse06_gap_eV": 6.22, "r2scan_rvv10_gap_without_spin_orbit_coupling_eV": 5.19, "spin_orbit_coupling_included": true, "bare_ionisation_energy_eV": 6.62, "bare_electron_affinity_eV": 0.41}, "film": {"formula": "Nb2AlC", "space_group": "P6_3/mmc", "lattice_lengths_A": [3.097, 3.097, 13.922], "face": "(0001)", "cells_in_the_ending": 1, "outer_planes_before_relaxing": "Nb, C at 1.3 Å, Nb at 2.5 Å", "on_the_relaxed_bare_face": "each element's outermost atom lies at a depth of 0.0 Å for Nb, 1.2 Å for C and 4.7 Å for Al", "note": "The lattice lengths are the unstrained crystal's, and the bare levels the strained film's.", "bare_work_function_eV": 4.83}, "fit": "14 cells of Nb₂AlC(0001) on 3 of BaWO₄(101), with [7-5-20] along [1-3-1], in 115.7 Å² and 256 atoms; the film is strained by +2.8% and −3.2% in the plane and +0.4% along its normal", "values": {"electron_barrier_eV": 1.1, "hole_barrier_eV": 5.12, "work_of_separation_J_per_m2": 1.05, "shortest_distance_across_A": 2.05, "interface_dipole_eV": 3.32}, "standard_errors": {}, "definitions": {"electron_barrier_eV": "The substrate's conduction edge less the Fermi level.", "hole_barrier_eV": "The Fermi level less the substrate's valence edge.", "work_of_separation_J_per_m2": "The energy to part the interface into two relaxed slabs, with the film still strained.", "shortest_distance_across_A": "The shortest distance between an atom of the substrate and one of the film.", "interface_dipole_eV": "How far joining raises the film's levels against the substrate's, from where a common vacuum level puts them."}, "search": ["the learned potential PET-MAD, with D3's dispersion, relaxed 64 placings of 2 pairs of endings, and has a work of separation of 1.39 J/m² for this one", "BaWO₄ ends, before relaxing and in one cell of its face, in BaO, O at 0.5 Å, O at 1.0 Å, WO at 1.4 Å", "Nb₂AlC ends, before relaxing and in one cell of its face, in Nb, C at 1.3 Å, Nb at 2.5 Å"], "other_endings": ["in the same DFT with Nb₂AlC ending in Al, Nb at 2.2 Å, which ranks 0.54 J/m² behind: electron barrier 0.63 eV, hole barrier 5.59 eV, dipole +3.22 eV and work of separation 0.53 J/m², with a bare work function of 4.25 eV for Nb₂AlC and Al–O nearest across (its joined cell's furthest atom, of O, moved 1.47 Å; less sure, for a rearranged joined cell)"], "bonding": "shortest distance across 2.05 Å (Nb–O, the film's atom first); contacts within 1.17 times their covalent radii and 0.7 Å of both atoms' shortest: Nb–O 10.4 per nm² at 2.05–2.63 Å, Nb–W 1.7 per nm² at 2.84–2.92 Å, Nb–Ba 1.7 per nm² at 3.16–3.19 Å", "structure": {"cell_A": [[8.414, 6.878, 0.0], [-8.414, 6.878, 0.0], [0.0, 0.0, 48.0]], "symbols": "Ba O O O W O O W O O O Ba Ba O O O W O O W O O O Ba Ba O O O W O O W O O O Ba Ba O O O W O O W O O O Ba Ba O O O W O O W O O O Ba Ba O O O W O O W O O O Ba Ba O O O W O O W O O O Ba Ba O O O W O O W O O O Ba Ba O O O W O O W O O O Ba Ba O O O W O O W O O O Ba Ba O O O W O O W O O O Ba Ba O O O W O O W O O O Ba Al Nb C Nb Al Nb C Nb Al Nb C Nb Al Nb C Nb Al Nb C Nb Al Nb C Nb Al Nb C Nb Al Nb C Nb Al Nb C Nb Al Nb C Nb Al Nb C Nb Al Nb C Nb Al Nb C Nb Al Nb C Nb Al Nb C Nb Al Nb C Nb Al Nb C Nb Al Nb C Nb Al Nb C Nb Al Nb C Nb Al Nb C Nb Al Nb C Nb Al Nb C Nb Al Nb C Nb Al Nb C Nb Al Nb C Nb Al Nb C Nb Al Nb C Nb", "substrate_atoms": 144, "positions_from_the_learned_potential_A": [[0.08, 8.66, 7.39], [-3.87, 6.6, 7.28], [0.62, 11.16, 7.61], [3.47, 9.98, 8.17], [0.04, 12.64, 8.38], [-1.36, 6.87, 8.65], [1.47, 8.56, 9.59], [2.8, 9.73, 9.79], [-3.53, 5.41, 9.96], [2.1, 11.19, 10.54], [-1.5, 9.12, 10.84], [0.0, 6.86, 11.06], [0.0, 10.91, 12.34], [1.51, 8.66, 12.56], [-7.7, 6.6, 12.85], [-4.89, 5.56, 13.31], [2.8, 8.04, 13.62], [-1.51, 9.24, 13.87], [1.51, 10.84, 14.65], [-5.61, 5.17, 14.9], [2.09, 7.65, 15.21], [-6.33, 6.61, 15.68], [-4.31, 4.55, 15.96], [0.0, 9.18, 16.18], [0.0, 13.19, 17.46], [1.51, 10.95, 17.68], [3.52, 8.88, 17.97], [0.72, 7.84, 18.43], [2.8, 10.33, 18.74], [-4.31, 4.65, 18.99], [-6.9, 6.25, 19.78], [0.0, 7.46, 20.02], [2.09, 9.94, 20.33], [-0.72, 8.9, 20.8], [-4.31, 6.84, 21.09], [0.0, 11.47, 21.3], [2.85, 8.62, 22.6], [-7.15, 6.21, 23.08], [-4.9, 4.3, 22.99], [0.34, 10.13, 25.67], [-5.58, 5.74, 23.82], [1.21, 7.06, 23.92], [-1.69, 8.15, 25.32], [-0.93, 9.21, 26.53], [-5.86, 5.29, 25.49], [-2.1, 10.57, 26.86], [0.61, 8.46, 27.7], [-2.9, 5.8, 26.02], [-5.53, 8.66, 7.39], [7.35, 6.6, 7.28], [3.43, 4.28, 7.61], [-2.14, 9.98, 8.17], [2.85, 5.77, 8.38], [-6.97, 6.87, 8.65], [-4.14, 8.56, 9.59], [-2.81, 9.73, 9.79], [-0.73, 12.29, 9.96], [4.91, 4.32, 10.54], [1.31, 2.25, 10.84], [-5.6, 6.86, 11.06], [2.8, 4.03, 12.34], [-4.1, 8.66, 12.56], [3.52, 6.6, 12.85], [6.33, 5.56, 13.31], [-2.8, 8.04, 13.62], [1.3, 2.37, 13.87], [4.31, 3.97, 14.65], [5.61, 5.17, 14.9], [-3.52, 7.65, 15.21], [4.89, 6.61, 15.68], [-1.51, 11.43, 15.96], [2.8, 2.3, 16.18], [2.8, 6.31, 17.46], [4.31, 4.07, 17.68], [-2.09, 8.88, 17.97], [-4.89, 7.84, 18.43], [-2.8, 10.33, 18.74], [-1.51, 11.53, 18.99], [4.31, 6.25, 19.78], [-5.61, 7.46, 20.02], [-3.52, 9.94, 20.33], [2.09, 2.02, 20.8], [6.9, 6.84, 21.09], [2.8, 4.59, 21.3], [-2.75, 8.64, 22.65], [4.11, 6.34, 22.81], [-2.11, 11.26, 22.9], [3.04, 3.42, 25.34], [5.62, 5.85, 23.67], [-4.33, 7.0, 23.92], [1.41, 1.16, 25.48], [2.51, 2.13, 26.47], [5.19, 5.33, 25.26], [1.6, 3.66, 27.6], [-4.37, 8.06, 26.81], [-0.11, 12.69, 25.89], [5.69, 8.66, 7.39], [1.74, 6.6, 7.28], [-2.18, 4.28, 7.61], [0.66, 3.11, 8.17], [-2.76, 5.77, 8.38], [4.25, 6.87, 8.65], [-1.34, 1.68, 9.59], [-0.0, 2.86, 9.79], [2.08, 5.41, 9.96], [-0.7, 4.32, 10.54], [4.11, 9.12, 10.84], [5.61, 6.86, 11.06], [-2.8, 4.03, 12.34], [-1.3, 1.78, 12.56], [-2.09, 6.6, 12.85], [0.72, 5.56, 13.31], [0.0, 1.16, 13.62], [4.1, 9.24, 13.87], [-1.3, 3.97, 14.65], [0.0, 5.17, 14.9], [-0.72, 0.78, 15.21], [-0.72, 6.61, 15.68], [1.3, 4.55, 15.96], [-2.8, 2.3, 16.18], [-2.8, 6.31, 17.46], [-1.3, 4.07, 17.68], [0.72, 2.01, 17.97], [6.33, 7.84, 18.43], [0.0, 3.45, 18.74], [1.3, 4.65, 18.99], [-1.3, 6.25, 19.78], [5.61, 7.46, 20.02], [-0.72, 3.06, 20.33], [4.89, 8.9, 20.8], [1.3, 6.84, 21.09], [-2.8, 4.59, 21.3], [0.1, 1.73, 22.62], [-1.58, 6.23, 23.06], [0.65, 4.35, 22.93], [-2.15, 3.05, 25.64], [-0.01, 5.77, 23.79], [6.89, 7.07, 23.94], [4.23, 7.9, 25.27], [5.14, 8.86, 26.48], [-0.27, 5.29, 25.45], [3.82, 10.05, 26.93], [6.41, 7.66, 27.52], [2.66, 5.85, 25.92], [2.36, 10.94, 40.72], [-5.87, 5.86, 38.5], [-4.49, 4.71, 37.26], [2.31, 10.92, 36.01], [-5.91, 5.84, 33.77], [2.32, 10.93, 31.5], [-4.48, 4.73, 30.26], [-5.93, 5.88, 29.08], [0.56, 8.49, 40.72], [0.74, 10.28, 38.5], [2.12, 9.13, 37.26], [0.51, 8.47, 36.01], [0.7, 10.26, 33.77], [0.52, 8.47, 31.54], [2.16, 9.14, 30.26], [0.76, 10.24, 29.06], [-1.24, 6.03, 40.72], [-1.07, 7.82, 38.5], [0.32, 6.67, 37.26], [-1.29, 6.01, 36.01], [-1.1, 7.81, 33.77], [-1.27, 6.03, 31.54], [0.36, 6.62, 30.27], [-1.02, 7.81, 29.07], [-3.05, 3.57, 40.72], [-2.87, 5.36, 38.5], [-1.48, 4.22, 37.26], [-3.09, 3.56, 36.01], [-2.9, 5.35, 33.77], [-3.1, 3.56, 31.54], [-1.44, 4.22, 30.3], [-2.8, 5.39, 29.17], [-0.64, 11.43, 40.72], [-0.47, 13.23, 38.5], [0.92, 12.08, 37.26], [-0.69, 11.42, 36.01], [-0.5, 13.21, 33.77], [-0.68, 11.43, 31.51], [0.91, 12.12, 30.27], [-0.52, 13.33, 29.08], [-2.44, 8.98, 40.72], [-2.27, 10.77, 38.5], [-0.88, 9.62, 37.26], [-2.49, 8.96, 36.01], [-2.3, 10.76, 33.77], [-2.5, 8.97, 31.49], [-0.85, 9.63, 30.28], [-2.22, 10.72, 28.9], [-4.25, 6.52, 40.72], [-4.07, 8.31, 38.5], [-2.68, 7.16, 37.26], [-4.3, 6.5, 36.01], [-4.11, 8.3, 33.77], [-4.3, 6.52, 31.53], [-2.69, 7.18, 30.29], [-4.1, 8.27, 28.88], [6.57, 7.5, 40.72], [-1.67, 2.42, 38.5], [-0.28, 1.27, 37.26], [6.52, 7.49, 36.01], [-1.7, 2.4, 33.77], [6.51, 7.47, 31.56], [-0.28, 1.27, 30.31], [-1.68, 2.39, 29.08], [4.77, 5.05, 40.72], [4.94, 6.84, 38.5], [6.33, 5.69, 37.26], [4.72, 5.03, 36.01], [4.91, 6.83, 33.77], [4.75, 5.02, 31.5], [6.33, 5.67, 30.24], [4.94, 6.88, 29.05], [2.96, 2.59, 40.72], [3.14, 4.38, 38.5], [-3.89, 10.11, 37.26], [2.92, 2.57, 36.01], [3.1, 4.37, 33.77], [2.95, 2.56, 31.52], [-3.86, 10.09, 30.21], [3.13, 4.37, 29.07], [-7.25, 7.01, 40.72], [1.34, 1.93, 38.5], [-5.69, 7.65, 37.26], [-7.3, 6.99, 36.01], [1.3, 1.91, 33.77], [-7.3, 7.01, 31.54], [-5.68, 7.66, 30.25], [1.35, 2.02, 29.07], [3.57, 8.0, 40.72], [3.74, 9.79, 38.5], [5.13, 8.64, 37.26], [3.52, 7.98, 36.01], [3.71, 9.77, 33.77], [3.52, 7.98, 31.52], [5.14, 8.65, 30.3], [3.8, 9.84, 28.93], [1.76, 5.54, 40.72], [1.94, 7.33, 38.5], [3.33, 6.18, 37.26], [1.71, 5.52, 36.01], [1.9, 7.32, 33.77], [1.74, 5.54, 31.54], [3.33, 6.17, 30.29], [1.9, 7.39, 29.06], [-0.04, 3.08, 40.72], [0.14, 4.87, 38.5], [1.52, 3.72, 37.26], [-0.09, 3.06, 36.01], [0.1, 4.86, 33.77], [-0.1, 3.06, 31.55], [1.54, 3.76, 30.35], [0.19, 4.79, 29.02]], "relaxed_positions_A": [[0.08, 8.66, 7.39], [-3.87, 6.6, 7.28], [0.62, 11.16, 7.61], [3.47, 9.98, 8.17], [0.04, 12.64, 8.38], [-1.36, 6.87, 8.65], [1.47, 8.56, 9.59], [2.8, 9.73, 9.79], [-3.53, 5.41, 9.96], [2.1, 11.19, 10.54], [-1.5, 9.12, 10.84], [0.0, 6.86, 11.06], [0.0, 10.91, 12.34], [1.51, 8.66, 12.56], [-7.7, 6.6, 12.85], [-4.89, 5.56, 13.31], [2.8, 8.04, 13.62], [-1.51, 9.24, 13.87], [1.51, 10.84, 14.65], [-5.61, 5.17, 14.9], [2.09, 7.65, 15.21], [-6.33, 6.61, 15.68], [-4.31, 4.55, 15.96], [0.0, 9.18, 16.18], [0.0, 13.19, 17.46], [1.51, 10.95, 17.68], [3.52, 8.88, 17.97], [0.72, 7.84, 18.43], [2.8, 10.33, 18.74], [-4.31, 4.65, 18.99], [-6.9, 6.25, 19.78], [0.0, 7.46, 20.02], [2.09, 9.94, 20.33], [-0.72, 8.9, 20.8], [-4.31, 6.84, 21.09], [0.0, 11.47, 21.3], [2.92, 8.64, 22.77], [-7.19, 6.17, 23.06], [-4.89, 4.35, 23.02], [0.33, 10.19, 25.64], [-5.6, 5.78, 23.84], [1.16, 7.15, 23.9], [-1.59, 8.02, 25.27], [-0.91, 9.19, 26.48], [-5.85, 5.33, 25.51], [-2.21, 10.43, 26.77], [0.6, 8.39, 27.61], [-2.91, 5.72, 25.99], [-5.53, 8.66, 7.39], [7.35, 6.6, 7.28], [3.43, 4.28, 7.61], [-2.14, 9.98, 8.17], [2.85, 5.77, 8.38], [-6.97, 6.87, 8.65], [-4.14, 8.56, 9.59], [-2.81, 9.73, 9.79], [-0.73, 12.29, 9.96], [4.91, 4.32, 10.54], [1.31, 2.25, 10.84], [-5.6, 6.86, 11.06], [2.8, 4.03, 12.34], [-4.1, 8.66, 12.56], [3.52, 6.6, 12.85], [6.33, 5.56, 13.31], [-2.8, 8.04, 13.62], [1.3, 2.37, 13.87], [4.31, 3.97, 14.65], [5.61, 5.17, 14.9], [-3.52, 7.65, 15.21], [4.89, 6.61, 15.68], [-1.51, 11.43, 15.96], [2.8, 2.3, 16.18], [2.8, 6.31, 17.46], [4.31, 4.07, 17.68], [-2.09, 8.88, 17.97], [-4.89, 7.84, 18.43], [-2.8, 10.33, 18.74], [-1.51, 11.53, 18.99], [4.31, 6.25, 19.78], [-5.61, 7.46, 20.02], [-3.52, 9.94, 20.33], [2.09, 2.02, 20.8], [6.9, 6.84, 21.09], [2.8, 4.59, 21.3], [-2.73, 8.69, 22.86], [4.1, 6.32, 22.77], [-2.1, 11.32, 22.89], [3.01, 3.39, 25.18], [5.6, 5.9, 23.69], [-4.39, 7.06, 23.89], [1.45, 1.1, 25.33], [2.56, 2.08, 26.38], [5.2, 5.31, 25.26], [1.68, 3.62, 27.5], [-4.35, 7.98, 26.71], [-0.12, 12.73, 25.92], [5.69, 8.66, 7.39], [1.74, 6.6, 7.28], [-2.18, 4.28, 7.61], [0.66, 3.11, 8.17], [-2.76, 5.77, 8.38], [4.25, 6.87, 8.65], [-1.34, 1.68, 9.59], [-0.0, 2.86, 9.79], [2.08, 5.41, 9.96], [-0.7, 4.32, 10.54], [4.11, 9.12, 10.84], [5.61, 6.86, 11.06], [-2.8, 4.03, 12.34], [-1.3, 1.78, 12.56], [-2.09, 6.6, 12.85], [0.72, 5.56, 13.31], [0.0, 1.16, 13.62], [4.1, 9.24, 13.87], [-1.3, 3.97, 14.65], [0.0, 5.17, 14.9], [-0.72, 0.78, 15.21], [-0.72, 6.61, 15.68], [1.3, 4.55, 15.96], [-2.8, 2.3, 16.18], [-2.8, 6.31, 17.46], [-1.3, 4.07, 17.68], [0.72, 2.01, 17.97], [6.33, 7.84, 18.43], [0.0, 3.45, 18.74], [1.3, 4.65, 18.99], [-1.3, 6.25, 19.78], [5.61, 7.46, 20.02], [-0.72, 3.06, 20.33], [4.89, 8.9, 20.8], [1.3, 6.84, 21.09], [-2.8, 4.59, 21.3], [0.21, 1.79, 22.93], [-1.61, 6.27, 22.97], [0.63, 4.44, 22.85], [-2.2, 3.0, 25.47], [-0.04, 5.85, 23.74], [6.87, 7.13, 23.93], [4.23, 7.8, 25.15], [5.12, 8.82, 26.38], [-0.28, 5.27, 25.37], [3.77, 10.0, 26.79], [6.39, 7.64, 27.39], [2.62, 5.78, 25.86], [2.36, 10.88, 40.64], [-5.88, 5.79, 38.42], [-4.49, 4.64, 37.18], [2.31, 10.86, 35.92], [-5.91, 5.78, 33.69], [2.33, 10.88, 31.42], [-4.47, 4.67, 30.19], [-5.88, 5.82, 28.99], [0.56, 8.42, 40.64], [0.74, 10.22, 38.42], [2.12, 9.07, 37.18], [0.51, 8.41, 35.92], [0.7, 10.2, 33.69], [0.54, 8.43, 31.46], [2.17, 9.09, 30.16], [0.76, 10.22, 28.96], [-1.24, 5.97, 40.64], [-1.07, 7.76, 38.42], [0.32, 6.61, 37.18], [-1.29, 5.95, 35.92], [-1.1, 7.75, 33.69], [-1.24, 5.96, 31.47], [0.38, 6.59, 30.2], [-1.0, 7.74, 29.01], [-3.05, 3.51, 40.64], [-2.87, 5.3, 38.42], [-1.48, 4.15, 37.18], [-3.1, 3.49, 35.92], [-2.91, 5.29, 33.69], [-3.08, 3.5, 31.46], [-1.41, 4.15, 30.25], [-2.76, 5.3, 29.12], [-0.64, 11.37, 40.64], [-0.47, 13.16, 38.42], [0.92, 12.01, 37.18], [-0.69, 11.35, 35.92], [-0.5, 13.15, 33.69], [-0.67, 11.37, 31.42], [0.95, 12.06, 30.2], [-0.45, 13.22, 29.06], [-2.45, 8.92, 40.64], [-2.27, 10.71, 38.42], [-0.88, 9.56, 37.18], [-2.49, 8.9, 35.92], [-2.3, 10.69, 33.69], [-2.47, 8.92, 31.4], [-0.85, 9.57, 30.18], [-2.19, 10.69, 28.82], [-4.25, 6.46, 40.64], [-4.07, 8.25, 38.42], [-2.68, 7.1, 37.18], [-4.3, 6.44, 35.92], [-4.11, 8.24, 33.69], [-4.27, 6.48, 31.44], [-2.67, 7.13, 30.21], [-4.07, 8.22, 28.82], [6.57, 7.44, 40.64], [-1.67, 2.36, 38.42], [-0.28, 1.21, 37.18], [6.52, 7.42, 35.92], [-1.7, 2.34, 33.69], [6.54, 7.43, 31.46], [-0.25, 1.23, 30.21], [-1.67, 2.35, 28.98], [4.77, 4.99, 40.64], [4.94, 6.78, 38.42], [6.33, 5.63, 37.18], [4.72, 4.97, 35.92], [4.91, 6.76, 33.69], [4.75, 4.97, 31.41], [6.35, 5.63, 30.16], [4.95, 6.81, 28.95], [2.96, 2.53, 40.64], [3.14, 4.32, 38.42], [-3.89, 10.05, 37.18], [2.91, 2.51, 35.92], [3.1, 4.31, 33.69], [2.97, 2.52, 31.42], [-3.84, 10.04, 30.09], [3.14, 4.33, 28.97], [-7.25, 6.95, 40.64], [1.34, 1.86, 38.42], [-5.69, 7.59, 37.18], [-7.3, 6.93, 35.92], [1.3, 1.85, 33.69], [-7.26, 6.95, 31.46], [-5.65, 7.6, 30.15], [1.38, 1.94, 28.96], [3.56, 7.93, 40.64], [3.74, 9.72, 38.42], [5.13, 8.57, 37.18], [3.52, 7.91, 35.92], [3.7, 9.71, 33.69], [3.54, 7.93, 31.42], [5.15, 8.59, 30.18], [3.83, 9.79, 28.83], [1.76, 5.48, 40.64], [1.94, 7.27, 38.42], [3.33, 6.12, 37.18], [1.71, 5.46, 35.92], [1.9, 7.25, 33.69], [1.76, 5.48, 31.46], [3.35, 6.12, 30.18], [1.93, 7.32, 28.99], [-0.04, 3.02, 40.64], [0.13, 4.81, 38.42], [1.52, 3.66, 37.18], [-0.09, 3.0, 35.92], [0.1, 4.8, 33.69], [-0.07, 3.01, 31.47], [1.57, 3.69, 30.26], [0.21, 4.72, 28.96]], "largest_force_eV_per_A": 0.051}, "notes_on_the_results": {"warnings": ["The joined cell has rearranged, moving an atom of O in BaWO₄ by 2.1 Å, and another search could end elsewhere."]}, "run_times": ["structure search with the learned potential PET-MAD and D3 (256 atoms): 1,416 s on 16 vCPUs (AMD EPYC).", "r²SCAN+rVV10 potentials and edges of a bulk crystal in our DFT code (12 atoms): 6 s on 16 vCPUs (AMD EPYC).", "HSE06 band edges of a bulk crystal in our DFT code (12 atoms): 25 s on 16 vCPUs (Intel Xeon).", "r²SCAN+rVV10 relaxation of a slab in our DFT code, 5 runs (112 to 256 atoms): 62 to 1,451 s each on 16 vCPUs (AMD EPYC, Intel Xeon).", "r²SCAN+rVV10 single point of a slab in our DFT code, 2 runs (256 atoms): 609 to 857 s each on 60 vCPUs (Intel Xeon).", "r²SCAN+rVV10 single point of a slab in our DFT code, 3 runs (112 to 144 atoms): 116 to 263 s each on 16 vCPUs (AMD EPYC)."]}